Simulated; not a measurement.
{"formula": "Bi3P", "space_group": "R3m", "property": "plasma frequency and Fermi velocity", "method": {"name": "r²SCAN+rVV10", "program": "The DFT code and BoltzTraP2 26.3.1", "known_error": "In our tests on 28 metals, its plasma frequencies missed the measured ones by 13% in the median and were mostly too high, most of all in the magnets Fe and FeSn, at 1.7 and 2.6 times the measured."}, "notes": ["BoltzTraP2 interpolated the bands from 3818 irreducible k-points. The sums over the Fermi surface are at 300 K, without spin–orbit coupling. The plasma frequency is Drude's, unscreened. All electrons are taken to have one mean free path λ, which isn't calculated. Correlations that make electrons heavier are left out."], "structure": {"cell": {"a": 4.281, "c": 22.954}, "sites": [["Bi", "3a", 0, 0, 0], ["Bi", "3a", 0, 0, 0.2225], ["Bi", "3a", 0, 0, 0.4802], ["P", "3a", 0, 0, 0.7225]], "relaxed_in": "r²SCAN+rVV10", "starting_structure": "a guess, made by putting other elements into another crystal's structure, and relaxing or resizing it with learned potentials"}, "values": {"plasma_frequency_eV": 1.83, "rms_fermi_velocity_1e5_m_per_s": 6.31, "resistivity_times_mean_free_path_1e-16_ohm_m2": 100.0, "lowest_plasma_frequency_eV": 1.73, "highest_plasma_frequency_eV": 1.88, "resistivity_times_mean_free_path_along_best_axis_1e-16_ohm_m2": 90.9, "resistivity_times_mean_free_path_along_worst_axis_1e-16_ohm_m2": 125}, "ground_state": {"method": "r²SCAN+rVV10", "program": "dft", "energy_above_hull_meV_per_atom": 99, "magnetic_order": "none"}, "notes_on_the_results": {"notes": ["The plasma frequency is 1.88 eV in the ab plane and 1.73 along c, with a root mean square of 1.83. On their own k-mesh, these sums have 0.098 states per eV and atom at the Fermi level.", "The resistivity times λ is 90.9 × 10⁻¹⁶ Ω m² in the ab plane and 125 along c, with a harmonic mean of 100."]}, "run_times": {"this_property": ["r²SCAN+rVV10 single point with band energies, 2 runs (4 atoms, 400 k-points): 20 s (bands at 80 k-points) and 27 s (bands at 208 k-points) on 4 vCPUs (Intel Xeon).", "r²SCAN+rVV10 single point with band energies, 7 runs (4 atoms, 400 k-points): from 6 s (bands at 320 k-points) to 48 s (bands at 3,818 k-points) on 16 vCPUs, summing to 90 s.", "BoltzTraP2, band interpolation and Boltzmann transport, 4 runs (4 atoms, 3 bands): from 5 s (80 irreducible k-points) to 11 s (1,248 irreducible k-points) on 4 vCPUs (AMD EPYC), summing to 29 s.", "BoltzTraP2, band interpolation and Boltzmann transport (4 atoms, 3 bands, 3,818 irreducible k-points): 52 s on 32 vCPUs (Intel Xeon).", "Together these used 57 vCPU-minutes."]}}